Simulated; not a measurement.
{"formula": "Sr6GeO8", "space_group": "Fm-3m", "property": "surface energy and band edges", "of": {"face": "(4 1 0)", "terminations": ["half a plane of O, with Sr4O2 at 0.12 Å beneath it as cut", "half a plane of O, with Sr2GeO2 at 0.49 Å beneath it as cut"]}, "method": {"name": "r²SCAN on a slab", "program": "dft"}, "notes": ["The cut leaves half of one plane on each side, and a face that ends in a whole plane can have very different values.", "The cut breaks 14.5 Sr–O (2.50 to 2.56 Å) and 2.4 Ge–O (2.00 Å) bonds per nm², for the two new faces together.", "The slab's two sides differ, so its energy and stress are their means, and any pair of numbers is in the order of the terminations.", "The slab is bare and stoichiometric. A learned potential (PET-OMat) chose its cut.", "The remaining notes are on the crystal's structure and ground state.", "The gap in r²SCAN is typically 20 to 30% too narrow, by our tests."], "caution": "Some of these results are doubtful; see the notes after them.", "structure": {"cell": {"a": 10.017}, "sites": [["Sr", "24d", 0, 0.25, 0.25], ["Ge", "4a", 0, 0, 0], ["O", "8c", 0.25, 0.25, 0.25], ["O", "24e", 0.1994, 0, 0]], "relaxed_in": "r²SCAN", "starting_structure": "a guess, made by putting other elements into a structure that a learned potential had relaxed, and scaling its cell", "slab": {"atoms": 210, "thickness_A": 17.0, "surface_cell": {"a": 10.02, "b": 21.25, "gamma": 103.6}}}, "values": {"mean_surface_energy_J_per_m2": null, "ionisation_energy_eV": null, "electron_affinity_eV": null}, "ground_state": {"method": "r²SCAN", "program": "dft", "energy_above_hull_meV_per_atom": 143, "magnetic_order": "none"}, "notes_on_the_results": {"notes": ["As cut, the slab has an electric field inside, from a polar cut or from charge that passes between its sides, and it wasn't relaxed. Another termination of this face needn't have one. Such a field tilts a slab's levels, and makes its energy depend on its thickness. So its figures are unreliable, and none is given as a value."], "on_the_method": {"known_error": "None applies, since it gives no value."}}, "run_times": {"this_property": ["The learned potential PET-OMat, first guess at the structure, which DFT may not use (15 atoms): 8 s on 4 vCPUs (AMD EPYC).", "The learned potential PET-OMat, screening and relaxations of candidate slabs, 3 runs: from 7 s (at most 128 atoms) to 4.0 min (at most 128 atoms, 8 faces) on 16 vCPUs, summing to 6.5 min.", "r²SCAN single point, 5 runs: from 17 s (60 atoms, 9 k-points, cell with vacuum) to 2.4 min (210 atoms, 2 k-points, cell with vacuum) on 16 vCPUs (AMD EPYC), summing to 6.1 min.", "r²SCAN single point, 4 runs: from 10 s (15 atoms, 45 k-points) to 35 s (45 atoms, 9 k-points, cell with vacuum) on 4 vCPUs (AMD EPYC), summing to 88 s.", "r²SCAN single point, 2 runs (210 atoms, 18 k-points, cell with vacuum): 12 to 13 min each on 32 vCPUs (AMD EPYC).", "r²SCAN relaxation in a fixed cell, 2 runs (9 k-points, cell with vacuum): 22 s (60 atoms, 5 steps) and 24 s (45 atoms, 6 steps) on 16 vCPUs (AMD EPYC).", "r²SCAN single point with band energies (60 atoms, 9 k-points, bands at 10 k-points, cell with vacuum): 26 s on 16 vCPUs (AMD EPYC).", "r²SCAN single point with band energies, 2 runs (15 atoms, bands at 1 k-point): 5 s (3×3×3 k-mesh) and 7 s (4×4×4 k-mesh) on 4 vCPUs (AMD EPYC).", "HSE06 single point (15 atoms, 4×4×4 k-mesh): 15 s on 16 vCPUs (AMD EPYC).", "HSE06 single point (45 atoms, 4 k-points, cell with vacuum): 34 s on 16 vCPUs (AMD EPYC).", "Together these used 17 vCPU-hours.", "These runs were for 3 cuts of its faces together."]}}